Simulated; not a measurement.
{"material": "amorphous Si₄₅Y₃₉Al₈Sc₈ oxide", "family": "silicate, aluminate and oxynitride glasses", "design": {"Al": 8, "Mg": 0, "Sr": 0, "La": 0, "Y": 39, "Sc": 8, "Ta": 0, "Ti": 0, "nitrogen": 0}, "nominal_atomic_percent": {"Si": 16.51, "Y": 14.31, "Al": 2.94, "Sc": 2.94, "O": 63.3}, "method": "One small cell of this glass, which a learned potential quenched from the melt. r²SCAN in the DFT code relaxed the atoms without spin, in a cell whose volume the potential had set, and HSE06 was run on the result. A gap lies between a cell's highest filled and lowest empty levels at Γ, so tail and defect states count. The formation energy is from the elements' crystals and O₂ and N₂ molecules, with no correction. The quench is many orders of magnitude faster than any real melt's, and the glass has no hydrogen or pores, so a deposited film may be denser or lighter. This composition may crystallise or unmix when it is really melted.", "check_against_measurements": "None of these values has been checked against measurements.", "atoms_in_the_cell": {"Al": 2, "O": 50, "Sc": 2, "Si": 13, "Y": 12}, "shows_crystalline_order": false, "formation_energy_ev_per_atom": -3.361, "r2scan_gap_ev": 4.337, "hse06_gap_ev": 5.586, "relaxation": {"converged": true, "steps": 5, "energy_change_ev": -0.089, "largest_force_left_ev_per_angstrom": 0.052}, "structure_from_the_learned_potential": {"cubic_cell_side_angstrom": 10.212, "positions_angstrom": {"Al": [[5.091, 3.468, 6.146], [4.175, 4.409, 0.302]], "O": [[6.401, 1.233, 0.989], [5.604, 1.807, 6.67], [2.995, 1.029, 5.237], [1.789, 7.482, 0.178], [5.424, 10.138, 9.251], [0.595, 6.161, 4.199], [0.331, 1.033, 5.917], [4.186, 7.855, 7.956], [5.774, 4.435, 9.721], [2.661, 4.674, 3.768], [3.476, 3.656, 6.886], [8.558, 7.736, 2.801], [7.426, 9.059, 0.123], [4.072, 8.684, 5.605], [2.787, 4.172, 9.453], [9.072, 0.99, 3.715], [7.231, 6.408, 0.308], [6.53, 4.445, 2.095], [4.537, 6.099, 5.649], [8.344, 1.689, 6.229], [2.205, 6.751, 6.701], [7.92, 1.072, 8.919], [0.093, 1.999, 0.136], [4.165, 6.165, 0.736], [4.997, 3.431, 4.372], [9.119, 4.96, 6.313], [6.669, 4.315, 6.461], [3.258, 1.667, 8.712], [8.168, 3.278, 4.394], [4.461, 0.87, 2.868], [2.716, 6.958, 2.664], [9.996, 9.698, 1.56], [0.549, 3.041, 4.573], [0.943, 5.115, 1.72], [7.183, 7.352, 7.729], [2.015, 0.988, 1.592], [6.457, 0.582, 4.545], [6.833, 9.752, 6.845], [1.049, 3.207, 7.889], [4.065, 8.698, 0.998], [5.986, 7.783, 3.553], [4.04, 3.153, 1.531], [8.354, 4.177, 10.147], [9.844, 6.311, 9.099], [1.969, 9.703, 7.071], [9.355, 8.933, 7.543], [7.343, 5.789, 4.38], [0.861, 9.944, 9.52], [8.155, 8.187, 5.268], [1.255, 9.352, 4.397]], "Sc": [[4.918, 9.521, 3.974], [9.717, 9.361, 3.526]], "Si": [[7.502, 7.37, 3.979], [6.92, 0.36, 9.92], [0.692, 0.583, 0.716], [3.766, 7.266, 6.449], [2.672, 3.097, 8.203], [3.083, 7.394, 1.106], [7.937, 8.523, 6.898], [1.674, 0.127, 5.593], [1.597, 5.739, 3.04], [6.883, 0.984, 6.068], [6.98, 4.789, 0.591], [9.465, 2.053, 4.879], [7.867, 4.564, 5.346]], "Y": [[1.163, 7.986, 8.311], [1.174, 4.832, 5.807], [5.623, 7.812, 9.66], [9.102, 7.761, 0.613], [0.405, 4.211, 10.095], [6.368, 2.279, 2.934], [4.834, 5.542, 3.573], [2.836, 2.409, 3.413], [9.891, 1.059, 8.119], [4.065, 0.894, 0.681], [4.165, 0.057, 7.352], [7.988, 5.395, 8.221]]}}, "structure_relaxed_by_dft": {"cubic_cell_side_angstrom": 10.212, "positions_angstrom": {"Al": [[5.092, 3.477, 6.15], [4.178, 4.415, 0.295]], "O": [[6.415, 1.252, 0.964], [5.605, 1.814, 6.679], [2.991, 1.018, 5.246], [1.789, 7.437, 0.161], [5.423, 10.137, 9.247], [0.601, 6.149, 4.201], [0.324, 1.021, 5.906], [4.196, 7.881, 7.942], [5.782, 4.459, 9.718], [2.665, 4.666, 3.773], [3.475, 3.657, 6.89], [8.563, 7.725, 2.816], [7.446, 9.089, 0.089], [4.059, 8.675, 5.571], [2.78, 4.179, 9.455], [9.085, 0.993, 3.703], [7.235, 6.424, 0.309], [6.5, 4.453, 2.086], [4.544, 6.096, 5.665], [8.339, 1.702, 6.218], [2.215, 6.75, 6.706], [7.919, 1.116, 8.907], [0.096, 1.956, 0.139], [4.169, 6.164, 0.741], [4.999, 3.438, 4.374], [9.125, 4.955, 6.313], [6.673, 4.318, 6.453], [3.255, 1.675, 8.715], [8.178, 3.279, 4.382], [4.479, 0.883, 2.861], [2.706, 6.958, 2.663], [10.026, 9.668, 1.601], [0.55, 3.043, 4.582], [0.964, 5.109, 1.713], [7.174, 7.364, 7.744], [2.014, 0.984, 1.601], [6.444, 0.603, 4.55], [6.82, 9.764, 6.85], [1.051, 3.201, 7.898], [4.041, 8.695, 0.991], [5.984, 7.778, 3.556], [4.038, 3.148, 1.514], [8.343, 4.182, 10.159], [9.833, 6.307, 9.075], [1.973, 9.703, 7.078], [9.341, 8.949, 7.526], [7.347, 5.786, 4.384], [0.838, 9.894, 9.545], [8.137, 8.185, 5.273], [1.266, 9.348, 4.401]], "Sc": [[4.916, 9.534, 3.976], [9.733, 9.37, 3.564]], "Si": [[7.502, 7.363, 3.983], [6.923, 0.39, 9.892], [0.7, 0.555, 0.731], [3.764, 7.276, 6.447], [2.67, 3.109, 8.21], [3.075, 7.379, 1.1], [7.917, 8.532, 6.901], [1.666, 0.123, 5.602], [1.606, 5.729, 3.048], [6.885, 0.996, 6.074], [6.98, 4.804, 0.594], [9.475, 2.041, 4.877], [7.876, 4.554, 5.343]], "Y": [[1.157, 7.951, 8.307], [1.187, 4.811, 5.798], [5.624, 7.831, 9.672], [9.098, 7.774, 0.626], [0.398, 4.185, 10.112], [6.375, 2.296, 2.916], [4.823, 5.556, 3.594], [2.835, 2.391, 3.396], [9.907, 1.028, 8.126], [4.062, 0.899, 0.673], [4.155, 0.064, 7.341], [7.977, 5.402, 8.22]]}}, "run_times": ["a learned potential's quench at 7 K/ps in LAMMPS, 4 melts to a run, 4 runs (398 to 403 atoms): 3,454 to 4,079 s each on 4 vCPUs (AMD EPYC).", "a learned potential's quench of 6 small cells in LAMMPS (79 atoms): 342 s on 4 vCPUs (AMD EPYC).", "r²SCAN relaxation, 6 runs (79 atoms): 21 to 64 s each on 16 vCPUs (Intel Xeon).", "r²SCAN single point, 6 runs (79 atoms): 7 to 13 s each on 16 vCPUs (Intel Xeon).", "HSE06 single point, 6 runs (79 atoms): 15 to 31 s each on 16 vCPUs (Intel Xeon)."]}